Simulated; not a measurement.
{"series": "The 180° wall on (100), with the tetragonal pattern reversed and the polar layers in register, moving so that the threefold oxygens pass through the cations' plane, into the next tetrahedron along c, with F in place of O, with a charge of +1, at (0.25, 0.75, 0.25) of the non-polar parent's cell, in a supercell of 192 sites", "what_changes": "the crystal", "about": "These values are gathered from the members' own records, and the series may have further members that aren't given here. A pair of members is compared in the methods that have both. The methods disagree on it if two put it in opposite orders, each by more than any stated margin, and it's otherwise too close to tell if one is within that margin. Signs are counted likewise. A percentage is null where the mean size is within the margin. Agreement between methods doesn't show that they're right.", "quantities": [{"quantity": "the defect's binding energy to the wall, in eV", "methods_and_checks": ["Plane-wave PAW DFT at 0 K in the DFT code. The structures are r²SCAN+rVV10's, and the other methods are single points on those, scaled to their own lattices. No measured binding energy was found. In cells of 1.5 to 2.25 times the area, those of 54 cases in wurtzites changed on average by 7% of their mean size (one more took another form), three in PbTiO₃ by 27% and nine in HfO₂ by 23%."], "members": [{"member": "HfO₂", "note": "At 1 of its places the flat wall was no minimum, and all or part of it moved with no barrier.", "r²SCAN+rVV10": 0.296, "r²SCAN": 0.308, "PBEsol": 0.28, "LDA": 0.274, "HSE06": 0.324}, {"member": "Hf₀.₅Zr₀.₅O₂ (ordered, in planes that alternate along c)", "r²SCAN+rVV10": 0.293, "r²SCAN": 0.305, "PBEsol": 0.273, "LDA": 0.268, "HSE06": 0.32}], "agreement": {"margin": 0.02, "all methods": {"on_each_member's_sign": {"agree": 2, "disagree": 0}, "on_each_pair's_order": {"agree": 0, "disagree": 0, "too_close_to_tell": 1}}, "r²SCAN against r²SCAN+rVV10": {"on_each_member's_sign": {"agree": 2, "disagree": 0}, "on_each_pair's_order": {"agree": 0, "disagree": 0, "too_close_to_tell": 1}, "mean_difference": 0.012, "mean_absolute_difference_as_percent_of_the_mean_size": 4.1, "mean_absolute_difference_in_changes_between_members_as_percent_of_their_mean_size": null}, "PBEsol against r²SCAN+rVV10": {"on_each_member's_sign": {"agree": 2, "disagree": 0}, "on_each_pair's_order": {"agree": 0, "disagree": 0, "too_close_to_tell": 1}, "mean_difference": -0.018, "mean_absolute_difference_as_percent_of_the_mean_size": 6.1, "mean_absolute_difference_in_changes_between_members_as_percent_of_their_mean_size": null}, "LDA against r²SCAN+rVV10": {"on_each_member's_sign": {"agree": 2, "disagree": 0}, "on_each_pair's_order": {"agree": 0, "disagree": 0, "too_close_to_tell": 1}, "mean_difference": -0.0235, "mean_absolute_difference_as_percent_of_the_mean_size": 8.0, "mean_absolute_difference_in_changes_between_members_as_percent_of_their_mean_size": null}, "HSE06 against r²SCAN+rVV10": {"on_each_member's_sign": {"agree": 2, "disagree": 0}, "on_each_pair's_order": {"agree": 0, "disagree": 0, "too_close_to_tell": 1}, "mean_difference": 0.0275, "mean_absolute_difference_as_percent_of_the_mean_size": 9.3, "mean_absolute_difference_in_changes_between_members_as_percent_of_their_mean_size": null}}}, {"quantity": "the highest climb to pass the defect, in the harder direction, less the clean wall's barrier, in eV", "methods_and_checks": ["Plane-wave PAW DFT at 0 K in the DFT code. The structures are r²SCAN+rVV10's, and the other methods are single points on those, scaled to their own lattices. These barriers are for a periodic cell, and none has been checked against a measurement. In AlN eight defects' effects on one changed by 100% of their mean size, on average, in a cell of twice the area."], "members": [{"member": "HfO₂", "note": "At 1 of its places the flat wall was no minimum, and all or part of it moved with no barrier. Switching carries the defect along, and a wall that leaves it behind wasn't calculated.", "r²SCAN+rVV10": 0.313, "r²SCAN": 0.323, "PBEsol": 0.293, "LDA": 0.29, "HSE06": 0.342}, {"member": "Hf₀.₅Zr₀.₅O₂ (ordered, in planes that alternate along c)", "note": "Switching carries the defect along, and a wall that leaves it behind wasn't calculated.", "r²SCAN+rVV10": 0.314, "r²SCAN": 0.324, "PBEsol": 0.291, "LDA": 0.288, "HSE06": 0.34}], "agreement": {"margin": 0.02, "all methods": {"on_each_member's_sign": {"agree": 2, "disagree": 0}, "on_each_pair's_order": {"agree": 0, "disagree": 0, "too_close_to_tell": 1}}, "r²SCAN against r²SCAN+rVV10": {"on_each_member's_sign": {"agree": 2, "disagree": 0}, "on_each_pair's_order": {"agree": 0, "disagree": 0, "too_close_to_tell": 1}, "mean_difference": 0.01, "mean_absolute_difference_as_percent_of_the_mean_size": 3.2, "mean_absolute_difference_in_changes_between_members_as_percent_of_their_mean_size": null}, "PBEsol against r²SCAN+rVV10": {"on_each_member's_sign": {"agree": 2, "disagree": 0}, "on_each_pair's_order": {"agree": 0, "disagree": 0, "too_close_to_tell": 1}, "mean_difference": -0.0215, "mean_absolute_difference_as_percent_of_the_mean_size": 6.9, "mean_absolute_difference_in_changes_between_members_as_percent_of_their_mean_size": null}, "LDA against r²SCAN+rVV10": {"on_each_member's_sign": {"agree": 2, "disagree": 0}, "on_each_pair's_order": {"agree": 0, "disagree": 0, "too_close_to_tell": 1}, "mean_difference": -0.0245, "mean_absolute_difference_as_percent_of_the_mean_size": 7.8, "mean_absolute_difference_in_changes_between_members_as_percent_of_their_mean_size": null}, "HSE06 against r²SCAN+rVV10": {"on_each_member's_sign": {"agree": 2, "disagree": 0}, "on_each_pair's_order": {"agree": 0, "disagree": 0, "too_close_to_tell": 1}, "mean_difference": 0.0275, "mean_absolute_difference_as_percent_of_the_mean_size": 8.8, "mean_absolute_difference_in_changes_between_members_as_percent_of_their_mean_size": null}}}]}